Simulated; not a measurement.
{"formula": "MoO3", "space_group": "Cmcm", "property": "lattice thermal conductivity", "of": {"temperature_K": 300}, "method": {"name": "harmonic phonons by finite displacements in r²SCAN", "program": "Our DFT code for the forces and phonopy 4.13 for the interpolation, with our own scripts for the force constants and sums", "known_error": "In our tests of r²SCAN, 11 of 136 crystals with a measured structure had an imaginary mode, and in 7 crystals whose lowest mode was at 20i to 73i cm⁻¹, VASP's lay within 9 cm⁻¹ of it."}, "notes": ["Wavevectors q are in the reciprocal axes of the conventional cell.", "The remaining notes are on the crystal's structure and ground state.", "A crystal with this formula and space group has been made, but this one began from another, predicted structure, and needn't have the same arrangement of atoms.", "The gap in r²SCAN is typically 20 to 30% too narrow, by our tests."], "caution": "The crystal's structure or ground state is in some doubt; see the notes after the results.", "values": {"conductivity_W_per_m_K": null}, "structure": {"cell": {"a": 5.577, "b": 5.627, "c": 7.285}, "sites": [["Mo", "4c", 0, 0.0843, 0.25], ["O", "4a", 0, 0, 0], ["O", "8g", 0.2414, 0.2761, 0.25]], "relaxed_in": "r²SCAN", "starting_structure": "a guess, made by putting other elements into another crystal's structure, and relaxing or resizing it with learned potentials"}, "ground_state": {"method": "r²SCAN", "program": "our DFT code", "energy_above_hull_meV_per_atom": 5, "magnetic_order": "none"}, "notes_on_the_results": {"notes": ["No conductivity was calculated, since the Boltzmann equation needs every phonon to be real.", "There are imaginary modes at 3 of the 8 wavevectors that were calculated. The lowest calculated mode is 64i cm⁻¹ at the zone-boundary point q = (1, 0, 0). It has 100% of its kinetic energy on O. O moves furthest. So the crystal would distort at 0 K, unless zero-point motion prevents it. Heat can make such a structure stable, which harmonic phonons can't show.", "The remaining notes are on the crystal's structure and ground state.", "The crystal lies 5 meV per atom above another structure of this formula, one built by analogy with a form of WO₃, in space group P-1."]}, "run_times": {"this_property": ["Our DFT code, r²SCAN single point, 11 runs (8 atoms, 256 k-points): 10 to 22 s each on 4 vCPUs (AMD EPYC), summing to 3.5 min.", "Our DFT code, r²SCAN single point, 42 runs: from 9 s (16 atoms, 128 k-points) to 33 s (32 atoms, 64 k-points) on 16 vCPUs (AMD EPYC), summing to 13 min.", "Our DFT code, r²SCAN DFPT permittivity and Born charges with their ground state (8 atoms, 144 k-points, further k-points of its own for the field's response): 13 s on 16 vCPUs (AMD EPYC).", "phonopy, phonon spectrum and thermal properties from given force constants (8 atoms): 3 s on 4 vCPUs (AMD EPYC).", "phonopy, phonon density of states from given force constants (8 atoms): 2 s on 4 vCPUs (AMD EPYC).", "Together these used 3.7 vCPU-hours."]}}